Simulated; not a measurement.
{"formula": "Fr2ZnGe", "space_group": "Cmcm", "property": "effective masses", "method": {"name": "r²SCAN without spin–orbit coupling or phonons, as the bare bands' conductivity masses, averaged over each edge's carriers at 300 K", "program": "The DFT code and BoltzTraP2 26.3.1", "known_error": "In our tests against HSE06 with spin–orbit coupling, r²SCAN's mean masses were 8% off for the electrons of 12 semiconductors and 13% off for the holes of nine, which were mostly too light."}, "notes": ["A carrier's mass is the harmonic mean over directions.", "The distance to the next band is the least at one k-point, among the states within 0.1 eV of the edge.", "The remaining notes are on the crystal's structure and ground state.", "Nearly all the compounds of Fr from which the hull is built are copies of like elements' compounds, so a missing competing phase is likelier than usual."], "caution": "The crystal's structure or ground state is in some doubt; see the notes after the results.", "structure": {"cell": {"a": 11.947, "b": 7.991, "c": 6.844}, "sites": [["Fr", "8g", 0.1666, 0.3455, 0.25], ["Zn", "4a", 0, 0, 0], ["Ge", "4c", 0, 0.7888, 0.25]], "relaxed_in": "r²SCAN", "starting_structure": "a guess, made by putting other elements into another crystal's structure, with its cell estimated from like compounds, by learned potentials and a fit to DFT's volumes"}, "values": {"electron_mass_mₑ": 0.16, "electron_masses_by_direction_mₑ": {"along b": 0.15, "along c": 0.16, "along a": 0.16}, "electron_density_of_states_mass_mₑ": 0.15, "effective_density_of_conduction_states_at_300_K_per_cm3": 1.5e+18, "conduction_bottom_at": "Γ", "distance_to_the_next_conduction_band_eV": 0.31, "hole_mass_mₑ": 0.7, "hole_masses_by_direction_mₑ": {"along a": 0.41, "along c": 0.68, "along b": 2.7}, "hole_density_of_states_mass_mₑ": 0.82, "effective_density_of_valence_states_at_300_K_per_cm3": 1.9e+19, "valence_top_at": "Γ", "distance_to_the_next_valence_band_eV": 0.86}, "ground_state": {"method": "r²SCAN", "program": "dft", "energy_above_hull_meV_per_atom": 0, "magnetic_order": "none"}, "notes_on_the_results": {"notes": ["The remaining notes are on the crystal's structure and ground state.", "In r²SCAN, a gap as narrow as this crystal's is often half the real one, or less."]}, "run_times": {"this_property": ["r²SCAN single point with band energies (8 atoms, 72 k-points, bands at 39 k-points): 17 s on 4 vCPUs (AMD EPYC).", "r²SCAN single point with band energies, 5 runs (8 atoms, 72 k-points): from 8 s (bands at 101 k-points) to 47 s (bands at 320 k-points) on 16 vCPUs, summing to 2.0 min.", "BoltzTraP2, band interpolation and Boltzmann transport (8 atoms, 4 bands, 566 irreducible k-points): 12 s on 4 vCPUs (AMD EPYC).", "Together these used 34 vCPU-minutes."]}}